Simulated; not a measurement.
{"material": "F-43m InAs(100) on Amm2 BaTiO₃(100)", "family": "junctions of semiconductors and insulators", "design": {"substrate": "BaTiO3 Amm2", "film": "InAs", "fit": 1}, "method": "One abrupt interface between two stoichiometric slabs in vacuum, at 0 K, with the film strained to the substrate. Indices are on the axes of each space group's standard setting. Each crystal was relaxed beforehand in r²SCAN+rVV10 in VASP. The learned potential PET-MAD ranked its faces and endings, and with D3 chose the arrangement, and but for magnetic metals and some other magnets set the film's thinning and inner displacements and each slab's far face, which DFT holds as they are. r²SCAN+rVV10 in our DFT code (PAW, 480 eV, dipole correction) relaxed up to 6 Å on each side of the interface, and the same atoms of each slab alone, for up to three pairs of endings. The values are those of the pair with the highest work of separation less the cost of its two cuts, which is the potential's less what the bare slabs gain in DFT. A further search with PET-MAD and D3 then tried the film's other turns and mirror images, with the endings that had ranked first. The best placing of each was relaxed in the same way. They're ranked against single points of the first search's leading pair on that build, whose relaxed bare substrate they use where they share it. Another orientation is ranked by its joined cell's energy, as far as that holds with and without the change in the bare film's. A lead of under 0.05 J/m² counts as a tie, or under 0.2 where a cell has rearranged. Band edges are those of the unstrained bulk crystals in HSE06, plus any spin–orbit shift, lined up by the atoms' potentials in each slab's middle, and followed to the interface along any field there. The spin–orbit shifts of InAs are HSE06's own, on that build. They're how far the whole zone's edges move, against the mean potential, when the coupling is turned on. The spin–orbit shifts of BaTiO₃ are from r²SCAN in VASP.", "check_against_measurements": {"summary": "The valence offsets were compared with published measurements on 103 pairs, whatever face was measured, and the conduction offsets on 40, many of them derived from measured gaps. They were 0.91 and 0.93 eV off (root mean square). Half of the valence offsets were within 0.38 eV, but 19 missed by over 1 eV, and the worst by 3.9 eV. Sorted afterwards, those with a face that is said to be made neutral by a partly filled plane, or with a warning of a field, did no better than predicting no change, and those with a gap of over 6 eV were about 1.2 eV off. The work and the dipole are unchecked. About a fifth of the library was added after this comparison: most of its magnets, ordered alloys and semimetals, every crystal of over 24 atoms, and those with Pr, Nd or a noble gas.", "properties": {"valence offset": {"bar": "missed, with a mean error in a change of 0.92 eV, against a bar of 0.35 and 1.76 for predicting no change", "least_change_taken_as_resolved": "0.95 eV"}, "conduction offset": {"bar": "missed, with a mean error in a change of 0.70 eV, against a bar of 0.35 and 1.42 for predicting no change", "least_change_taken_as_resolved": "0.95 eV"}}}, "known_limit": "Our DFT code often warns that a k-mesh, which is shifted off Γ, lacks the crystal's symmetry. For 107 bulk crystals with that warning, the HSE06 gaps were within 0.1 eV of VASP's. Its effect on the slabs is untested.", "warnings": ["Nothing tests how far the two crystals would react in time, or whether this interface could be grown. Other faces, endings or oxygen contents can give very different values."], "caution": "Some of these results are doubtful; see the notes after them.", "substrate": {"formula": "BaTiO3", "space_group": "Amm2", "lattice_lengths_A": [3.972, 5.668, 5.683], "face": "(100)", "cells_in_the_ending": 1, "outer_planes_before_relaxing": "TiO₂, BaO at 2.0 Å", "on_the_relaxed_bare_face": "each element's outermost atom lies at a depth of 0.0 Å for O, 0.1 Å for Ti and 1.9 Å for Ba", "hse06_gap_eV": 3.52, "r2scan_rvv10_gap_without_spin_orbit_coupling_eV": 2.44, "spin_orbit_coupling_included": true, "bare_ionisation_energy_eV": 7.48, "bare_electron_affinity_eV": 3.97}, "film": {"formula": "InAs", "space_group": "F-43m", "lattice_lengths_A": [6.088, 6.088, 6.088], "face": "(100)", "cells_in_the_ending": 2, "outer_planes_before_relaxing": "In, As₂ at 1.5 Å", "on_the_relaxed_bare_face": "each element's outermost atom lies at a depth of 0.0 Å for In and 0.1 Å for As", "note": "The lattice lengths are the unstrained crystal's, and the bare levels the strained film's.", "hse06_gap_eV": 0.27, "r2scan_rvv10_gap_without_spin_orbit_coupling_eV": 0.12, "spin_orbit_coupling_included": true, "bare_ionisation_energy_eV": 4.95, "bare_electron_affinity_eV": 4.68}, "fit": "4 cells of InAs(100) on 5 of BaTiO₃(100), in 80.5 Å² and 189 atoms; the film is strained by +4.4% and +4.1% in the plane and −5.2% along its normal", "values": {"valence_offset_eV": 3.07, "conduction_offset_eV": -0.17, "work_of_separation_J_per_m2": 0.74, "shortest_distance_across_A": 2.24, "interface_dipole_eV": 0.54, "alignment": "straddling (type I), with the lower conduction edge in InAs and the higher valence edge in InAs"}, "standard_errors": {"valence_offset_eV": 0.02, "conduction_offset_eV": 0.02, "interface_dipole_eV": 0.01}, "definitions": {"valence_offset_eV": "The film's valence edge less the substrate's.", "conduction_offset_eV": "The film's conduction edge less the substrate's.", "work_of_separation_J_per_m2": "The energy to part the interface into two relaxed slabs, with the film still strained.", "shortest_distance_across_A": "The shortest distance between an atom of the substrate and one of the film.", "interface_dipole_eV": "How far joining raises the film's levels against the substrate's, from where a common vacuum level puts them.", "standard_errors": "Rough allowances for tied endings, a field in a slab, charge in r²SCAN's bands or a semimetal's gap on the k-mesh. They aren't statistical, and leave out the method's own error."}, "search": ["the learned potential PET-MAD, with D3's dispersion, relaxed 32 placings of 4 pairs of endings in its first search and 32 more in its further one, and has a work of separation of 0.77 J/m² for the reported placing", "BaTiO₃ ends, before relaxing and in one cell of its face, in TiO₂, BaO at 2.0 Å", "InAs(100) is made neutral by a partly filled outer plane, and ends, before relaxing and in 2 cells of its face, in In, As₂ at 1.5 Å"], "other_endings": null, "bonding": "shortest distance across 2.24 Å (In–O, the film's atom first); contacts within 1.17 times their covalent radii and 0.7 Å of both atoms' shortest: In–O 5.0 per nm² at 2.24–2.34 Å, As–Ti 2.5 per nm² at 2.67–2.72 Å, In–Ti 1.2 per nm² at 2.94 Å", "structure": {"cell_A": [[-8.016, 4.013, 0.0], [-4.035, -8.027, 0.0], [0.0, 0.0, 56.0]], "symbols": "Ba O Ti O O Ba O Ti O O Ba O Ti O O Ba O Ti O O Ba O Ti O O Ba O Ti O O Ba O Ti O O Ba O Ti O O Ba O Ti O O Ba O Ti O O Ba O Ti O O Ba O Ti O O Ba O Ti O O Ba O Ti O O Ba O Ti O O Ba O Ti O O Ba O Ti O O Ba O Ti O O Ba O Ti O O Ba O Ti O O Ba O Ti O O Ba O Ti O O Ba O Ti O O Ba O Ti O O Ba O Ti O O In As As In In As As In In As As In In As As In In As As In In As As In In As As In In As As In In As As In In As As In In As As In In As As In In As As In In As As In In As As In In As As In", "substrate_atoms": 125, "positions_from_the_learned_potential_A": [[-8.03, -4.02, 7.61], [-5.97, -1.95, 7.56], [-6.05, -2.04, 9.46], [-5.99, -3.95, 9.47], [-7.97, -1.97, 9.47], [-8.03, -4.01, 11.51], [-5.97, -1.95, 11.5], [-6.07, -2.05, 13.47], [-5.98, -3.93, 13.47], [-7.95, -1.96, 13.47], [-8.03, -4.01, 15.45], [-5.97, -1.95, 15.45], [-6.07, -2.05, 17.44], [-5.98, -3.93, 17.44], [-7.95, -1.96, 17.44], [-8.03, -4.01, 19.43], [-5.97, -1.95, 19.43], [-6.07, -2.06, 21.39], [-5.97, -3.92, 21.42], [-7.94, -1.96, 21.43], [-8.0, -4.08, 23.43], [-5.93, -1.89, 23.38], [-6.02, -2.15, 25.26], [-5.9, -3.91, 25.19], [-7.9, -2.0, 25.25], [-8.02, -0.0, 7.61], [-5.96, 2.06, 7.56], [-6.04, 1.97, 9.46], [-5.98, 0.07, 9.47], [-7.96, 2.05, 9.47], [-8.02, 0.0, 11.51], [-5.96, 2.06, 11.5], [-6.06, 1.97, 13.47], [-5.97, 0.08, 13.47], [-7.94, 2.06, 13.47], [-8.02, 0.01, 15.45], [-5.96, 2.06, 15.45], [-6.06, 1.97, 17.44], [-5.97, 0.08, 17.44], [-7.94, 2.06, 17.44], [-8.02, 0.01, 19.43], [-5.96, 2.06, 19.43], [-6.09, 1.95, 21.41], [-5.98, 0.1, 21.41], [-7.94, 2.07, 21.43], [-8.06, -0.02, 23.46], [-5.96, 2.07, 23.4], [-6.35, 2.04, 25.37], [-5.9, 0.23, 25.54], [-8.08, 2.08, 25.19], [-4.02, -4.02, 7.61], [-1.96, -1.95, 7.56], [-2.04, -2.04, 9.46], [-9.99, 0.07, 9.47], [-3.95, -1.97, 9.47], [-4.02, -4.01, 11.51], [-1.96, -1.95, 11.5], [-2.05, -2.05, 13.47], [-9.98, 0.08, 13.47], [-3.94, -1.96, 13.47], [-4.02, -4.01, 15.45], [-1.96, -1.95, 15.45], [-2.05, -2.05, 17.44], [-9.98, 0.08, 17.44], [-3.94, -1.96, 17.44], [-4.02, -4.01, 19.43], [-1.96, -1.95, 19.43], [-2.08, -2.05, 21.36], [-9.97, 0.1, 21.42], [-3.93, -1.95, 21.39], [-3.94, -4.02, 23.42], [-2.06, -1.96, 23.4], [-2.17, -1.89, 25.27], [-2.09, -3.7, 25.62], [-4.01, -1.8, 25.39], [-4.01, -0.0, 7.61], [-5.98, -5.96, 7.56], [-6.06, -6.05, 9.46], [-1.97, 0.07, 9.47], [-7.98, -5.98, 9.47], [-4.01, 0.0, 11.51], [-5.98, -5.96, 11.5], [-6.08, -6.06, 13.47], [-1.96, 0.08, 13.47], [-7.96, -5.97, 13.47], [-4.01, 0.01, 15.45], [-5.98, -5.97, 15.45], [-6.08, -6.06, 17.44], [-1.96, 0.08, 17.44], [-7.96, -5.97, 17.44], [-4.01, 0.01, 19.43], [-5.98, -5.97, 19.43], [-6.08, -6.07, 21.35], [-1.95, 0.1, 21.41], [-7.93, -5.97, 21.41], [-4.06, 0.08, 23.45], [-5.93, -5.96, 23.4], [-5.92, -6.1, 25.27], [-1.85, 0.11, 25.24], [-7.7, -5.98, 25.62], [-8.01, 4.01, 7.61], [-9.98, -1.95, 7.56], [-10.07, -2.04, 9.46], [-10.0, -3.95, 9.47], [-3.96, -5.98, 9.47], [-12.04, -4.01, 11.51], [-9.98, -1.95, 11.5], [-10.08, -2.05, 13.47], [-10.0, -3.93, 13.47], [-3.95, -5.97, 13.47], [-12.05, -4.01, 15.45], [-9.98, -1.95, 15.45], [-10.08, -2.05, 17.44], [-10.0, -3.93, 17.44], [-3.95, -5.97, 17.44], [-12.05, -4.01, 19.43], [-9.98, -1.95, 19.43], [-10.06, -2.06, 21.37], [-9.98, -3.91, 21.41], [-3.92, -5.96, 21.41], [-12.03, -3.98, 23.35], [-9.98, -1.95, 23.46], [-9.89, -2.24, 25.37], [-9.97, -4.01, 25.37], [-3.84, -5.9, 25.58], [-6.97, -2.89, 48.44], [-8.09, -5.13, 48.37], [-5.85, -0.66, 48.37], [-3.96, -1.9, 46.84], [-7.97, 0.11, 46.84], [-6.96, 2.12, 45.39], [-2.95, 0.11, 45.39], [-6.97, -2.9, 43.95], [-4.95, 1.12, 43.95], [-7.98, -4.9, 42.51], [-5.96, -0.89, 42.51], [-9.98, -3.9, 41.06], [-7.97, 0.11, 41.06], [-6.96, 2.12, 39.62], [-2.95, 0.11, 39.62], [-6.97, -2.9, 38.18], [-4.95, 1.12, 38.18], [-7.98, -4.9, 36.74], [-5.96, -0.89, 36.74], [-9.98, -3.9, 35.29], [-5.97, -5.91, 35.29], [-6.96, 2.12, 33.85], [-2.95, 0.11, 33.85], [-6.97, -2.9, 32.41], [-4.95, 1.12, 32.41], [-7.98, -4.9, 30.98], [-6.04, -0.85, 31.0], [-3.96, -1.9, 29.74], [-7.94, 0.13, 29.35], [-6.66, 2.1, 28.05], [-2.42, -0.31, 28.24], [-4.51, 0.79, 27.29], [-0.95, -0.89, 48.44], [-2.07, -3.12, 48.37], [-3.86, -6.68, 48.37], [-9.99, -3.9, 46.84], [-5.98, -5.91, 46.84], [-4.97, -3.9, 45.39], [-8.97, -1.9, 45.39], [-0.94, -0.89, 43.95], [-2.96, -4.9, 43.95], [-1.95, -2.9, 42.51], [-3.97, -6.91, 42.51], [-3.96, -1.9, 41.06], [-5.97, -5.91, 41.06], [-4.97, -3.9, 39.62], [-8.97, -1.9, 39.62], [-0.94, -0.89, 38.18], [-2.96, -4.9, 38.18], [-1.95, -2.9, 36.74], [-3.97, -6.91, 36.74], [-3.96, -1.9, 35.29], [-7.97, 0.11, 35.29], [-4.97, -3.9, 33.85], [-8.97, -1.9, 33.85], [-0.94, -0.89, 32.41], [-2.96, -4.9, 32.41], [-1.87, -2.95, 30.99], [-3.98, -6.9, 30.99], [-9.98, -3.86, 29.54], [-5.98, -5.91, 29.5], [-5.47, -3.5, 28.21], [-9.21, -1.84, 28.01], [-3.32, -4.5, 27.3]], "relaxed_positions_A": [[-8.03, -4.02, 7.61], [-5.97, -1.95, 7.56], [-6.05, -2.04, 9.46], [-5.99, -3.95, 9.47], [-7.97, -1.97, 9.47], [-8.03, -4.01, 11.51], [-5.97, -1.95, 11.5], [-6.07, -2.05, 13.47], [-5.98, -3.93, 13.47], [-7.95, -1.96, 13.47], [-8.03, -4.01, 15.45], [-5.97, -1.95, 15.45], [-6.07, -2.05, 17.44], [-5.98, -3.93, 17.44], [-7.95, -1.96, 17.44], [-8.03, -4.01, 19.43], [-5.97, -1.95, 19.43], [-6.07, -2.06, 21.41], [-5.97, -3.92, 21.42], [-7.95, -1.96, 21.42], [-8.01, -4.08, 23.44], [-5.93, -1.89, 23.37], [-6.04, -2.16, 25.27], [-5.91, -3.92, 25.17], [-7.9, -2.01, 25.24], [-8.02, -0.0, 7.61], [-5.96, 2.06, 7.56], [-6.04, 1.97, 9.46], [-5.98, 0.07, 9.47], [-7.96, 2.05, 9.47], [-8.02, 0.0, 11.51], [-5.96, 2.06, 11.5], [-6.06, 1.97, 13.47], [-5.97, 0.08, 13.47], [-7.94, 2.06, 13.47], [-8.02, 0.01, 15.45], [-5.96, 2.06, 15.45], [-6.06, 1.97, 17.44], [-5.97, 0.08, 17.44], [-7.94, 2.06, 17.44], [-8.02, 0.01, 19.43], [-5.96, 2.06, 19.43], [-6.09, 1.95, 21.43], [-5.98, 0.09, 21.4], [-7.95, 2.07, 21.42], [-8.06, -0.02, 23.47], [-5.96, 2.07, 23.39], [-6.36, 2.02, 25.4], [-5.93, 0.21, 25.53], [-8.08, 2.06, 25.19], [-4.02, -4.02, 7.61], [-1.96, -1.95, 7.56], [-2.04, -2.04, 9.46], [-9.99, 0.07, 9.47], [-3.95, -1.97, 9.47], [-4.02, -4.01, 11.51], [-1.96, -1.95, 11.5], [-2.05, -2.05, 13.47], [-9.98, 0.08, 13.47], [-3.94, -1.96, 13.47], [-4.02, -4.01, 15.45], [-1.96, -1.95, 15.45], [-2.05, -2.05, 17.44], [-9.98, 0.08, 17.44], [-3.94, -1.96, 17.44], [-4.02, -4.01, 19.43], [-1.96, -1.95, 19.43], [-2.08, -2.05, 21.39], [-9.97, 0.1, 21.42], [-3.94, -1.95, 21.38], [-3.94, -4.02, 23.42], [-2.05, -1.95, 23.4], [-2.17, -1.89, 25.29], [-2.09, -3.71, 25.61], [-4.01, -1.82, 25.37], [-4.01, -0.0, 7.61], [-5.98, -5.96, 7.56], [-6.06, -6.05, 9.46], [-1.97, 0.07, 9.47], [-7.98, -5.98, 9.47], [-4.01, 0.0, 11.51], [-5.98, -5.96, 11.5], [-6.08, -6.06, 13.47], [-1.96, 0.08, 13.47], [-7.96, -5.97, 13.47], [-4.01, 0.01, 15.45], [-5.98, -5.97, 15.45], [-6.08, -6.06, 17.44], [-1.96, 0.08, 17.44], [-7.96, -5.97, 17.44], [-4.01, 0.01, 19.43], [-5.98, -5.97, 19.43], [-6.08, -6.07, 21.37], [-1.95, 0.1, 21.41], [-7.93, -5.97, 21.41], [-4.07, 0.08, 23.45], [-5.93, -5.95, 23.39], [-5.94, -6.09, 25.26], [-1.86, 0.12, 25.21], [-7.73, -5.99, 25.61], [-8.01, 4.01, 7.61], [-9.98, -1.95, 7.56], [-10.07, -2.04, 9.46], [-10.0, -3.95, 9.47], [-3.96, -5.98, 9.47], [-12.04, -4.01, 11.51], [-9.98, -1.95, 11.5], [-10.08, -2.05, 13.47], [-10.0, -3.93, 13.47], [-3.95, -5.97, 13.47], [-12.05, -4.01, 15.45], [-9.98, -1.95, 15.45], [-10.08, -2.05, 17.44], [-10.0, -3.93, 17.44], [-3.95, -5.97, 17.44], [-12.05, -4.01, 19.43], [-9.98, -1.95, 19.43], [-10.06, -2.07, 21.4], [-9.98, -3.92, 21.41], [-3.92, -5.96, 21.41], [-12.03, -3.98, 23.36], [-9.98, -1.96, 23.45], [-9.91, -2.25, 25.4], [-9.99, -4.01, 25.37], [-3.84, -5.9, 25.57], [-6.96, -2.91, 48.5], [-8.08, -5.15, 48.43], [-5.84, -0.68, 48.43], [-3.95, -1.91, 46.9], [-7.96, 0.09, 46.9], [-6.95, 2.1, 45.45], [-2.93, 0.09, 45.45], [-6.96, -2.92, 44.01], [-4.94, 1.1, 44.01], [-7.97, -4.92, 42.57], [-5.95, -0.91, 42.57], [-9.97, -3.92, 41.12], [-7.95, 0.09, 41.12], [-6.94, 2.1, 39.68], [-2.94, 0.09, 39.68], [-6.96, -2.92, 38.24], [-4.94, 1.1, 38.24], [-7.97, -4.92, 36.8], [-5.95, -0.91, 36.8], [-9.97, -3.92, 35.35], [-5.96, -5.93, 35.35], [-6.94, 2.1, 33.91], [-2.94, 0.09, 33.91], [-6.96, -2.92, 32.47], [-4.94, 1.1, 32.47], [-7.97, -4.92, 31.01], [-6.03, -0.86, 31.04], [-3.96, -1.92, 29.76], [-7.93, 0.12, 29.38], [-6.66, 2.1, 28.05], [-2.43, -0.34, 28.23], [-4.5, 0.77, 27.3], [-0.93, -0.9, 48.5], [-2.05, -3.14, 48.43], [-3.85, -6.7, 48.43], [-9.97, -3.92, 46.9], [-5.97, -5.93, 46.9], [-4.96, -3.92, 45.45], [-8.96, -1.92, 45.45], [-0.93, -0.91, 44.01], [-2.95, -4.92, 44.01], [-1.94, -2.92, 42.57], [-3.96, -6.93, 42.57], [-3.94, -1.91, 41.12], [-5.96, -5.93, 41.12], [-4.95, -3.92, 39.68], [-8.96, -1.91, 39.68], [-0.93, -0.91, 38.24], [-2.95, -4.92, 38.24], [-1.94, -2.92, 36.8], [-3.96, -6.93, 36.8], [-3.94, -1.91, 35.35], [-7.95, 0.09, 35.35], [-4.95, -3.92, 33.91], [-8.96, -1.91, 33.91], [-0.93, -0.91, 32.47], [-2.95, -4.92, 32.47], [-1.86, -2.96, 31.03], [-3.96, -6.92, 31.02], [-9.96, -3.87, 29.55], [-5.96, -5.93, 29.53], [-5.46, -3.53, 28.22], [-9.2, -1.85, 27.99], [-3.32, -4.5, 27.3]], "largest_force_eV_per_A": 0.021}, "notes_on_the_results": {"warnings": ["InAs's bare levels, and so the dipole, are those of its partly filled plane, and may be far from a real surface's. So may the line-up, where the crystals hardly bond.", "The crystals have begun to react or mix, and the values include that. These atoms have lost at least half of their shortest bonds to their own crystal, and are bonded to the other: 2 O of BaTiO₃ (from Ti to In).", "Another arrangement ties with the reported one, so its values could have come first.", "The comparison with measurements was made on an earlier build than this pair's runs, and wasn't repeated on theirs.", "The comparison with measurements had no search of the whole zone, and took every spin–orbit shift from r²SCAN, so it doesn't test how the edges of InAs are found here."], "why_null": "Values of other_endings that aren't known to be sound are left out."}, "run_times": ["structure search with the learned potential PET-MAD and D3 (189 atoms): 667 s on 16 vCPUs (AMD EPYC).", "r²SCAN+rVV10 potentials and edges of a bulk crystal in our DFT code, 2 runs (2 to 5 atoms): 4 to 17 s each on 16 vCPUs (AMD EPYC, Intel Xeon).", "HSE06 band edges of a bulk crystal in our DFT code, 2 runs (2 to 5 atoms): 6 to 19 s each on 16 vCPUs (AMD EPYC, Intel Xeon).", "r²SCAN+rVV10 relaxation of a slab in our DFT code, 7 runs (64 to 189 atoms): 70 to 1,736 s each on 16 vCPUs (AMD EPYC, Intel Xeon).", "r²SCAN+rVV10 single point of a slab in our DFT code, 3 runs (189 atoms): 310 to 433 s each on 60 vCPUs (AMD EPYC, Intel Xeon).", "r²SCAN+rVV10 single point of a slab in our DFT code, 4 runs (64 to 125 atoms): 125 to 167 s each on 16 vCPUs (AMD EPYC, Intel Xeon).", "structure search with the learned potential PET-MAD and D3 (189 atoms): 372 s on 16 vCPUs (Intel Xeon).", "r²SCAN+rVV10 single point of a slab in our DFT code, 2 runs (189 atoms): 313 to 329 s each on 32 vCPUs (AMD EPYC).", "r²SCAN+rVV10 single point of a slab in our DFT code, 3 runs (64 to 125 atoms): 73 to 286 s each on 16 vCPUs (AMD EPYC, Intel Xeon).", "potentials and band edges of a bulk crystal in our DFT code, in r²SCAN+rVV10, 2 runs (2 to 5 atoms): 5 to 10 s each on 16 vCPUs (AMD EPYC, Intel Xeon).", "r²SCAN+rVV10 relaxation of a slab in our DFT code (189 atoms): 957 s on 32 vCPUs (Intel Xeon).", "r²SCAN+rVV10 relaxation of a slab in our DFT code (64 atoms): 90 s on 8 vCPUs (AMD EPYC).", "HSE06 band edges of BaTiO₃, at listed points and over the zone, in our DFT code (5 atoms): 12 s on 16 vCPUs (Intel Xeon).", "HSE06 band edges of InAs, at listed points and over the zone, in our DFT code (2 atoms): 9 s on 16 vCPUs (AMD EPYC).", "HSE06 band edges of InAs over the zone, without and with spin–orbit coupling, each started from r²SCAN, in our DFT code (2 atoms): 99 s on 16 vCPUs (Intel Xeon)."]}